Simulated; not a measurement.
{"step": "Al(C2H5)F2* → Al(C2H5)F* + F*", "face": "γ-TiAl(110)", "method": "r²SCAN+rVV10 single points in two plane-wave PAW programs, our DFT code and VASP 6.6.1 (at 600 eV, mostly on its GW or hard potentials, with real-space projectors and from a rough start in RPBE), on a saddle and the minima on its two sides, as rev-vdW-DF2 made them from a learned potential's path. They share the slab of 84 atoms, the k-mesh and the smearing. Both values are without spin, so that they can be compared. rev-vdW-DF2 found no moment at the saddle, though r²SCAN may have a lower, magnetic state. The minima needn't be the lowest states of the reactants and products, and a star marks what is adsorbed. This tests the programs, and says nothing of the functional's own error.", "bonded": {"before": "Al to 4 Al and 1 Ti; F to 1 Al (×2)", "top": "Al to 4 Al and 1 Ti; F to 1 Al (×2)", "after": "Al to 4 Al and 1 Ti; F to 2 Al; F to 1 Al"}, "top_above_the_minimum_before_it_eV": {"our DFT code": 0.715, "VASP": 0.718, "difference": "0.003 eV, 0.4% of their mean size"}, "top_above_the_minimum_after_it_eV": {"our DFT code": 0.194, "VASP": 0.196, "difference": "0.002 eV, 1.0% of their mean size"}, "run_times": ["r²SCAN+rVV10 single point on a slab in our DFT code, with a search for lower electronic states, 3 runs (94 atoms): 233 to 305 s each on 16 vCPUs (AMD EPYC, Intel Xeon)."]}